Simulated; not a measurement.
{"title": "Diffusion of Ga through hexagonal MoC, as an interstitial", "series": ["Ga in conducting carbides, between the sites", "Guests in hexagonal MoC, between the sites"], "method": "Plane-wave PAW DFT in our DFT code, in a neutral periodic cell of the ideal crystal, of fixed size, at 0 K, with no zero-point energy or spin–orbit coupling. The learned potential PET-OMat-S 1.0 proposed starting structures, and gives none of the values. r²SCAN relaxed them with quicker settings: a 2×2×2 k-mesh, a smearing of 0.2 eV, coarser grids, larger cores for a host's late metals, and plane waves that fade out around 390 eV. r²SCAN's energies are single points at those structures, on a 6×6×6 mesh (interpolated from a coarser one) with that cutoff at 450 eV and a search for lower electronic and magnetic states, and are extrapolated from a smearing of 0.1 eV to none. PBEsol, RPBE and optB86b-vdW gave single points on the coarse mesh, with spin only where r²SCAN has moments and with those structures stretched to each one's own lattice, and take r²SCAN's correction for the mesh.", "search": "The potential found 11 forms and tried 69 paths between them. r²SCAN then made 15 relaxations, screened the saddles that could matter by single points, and made 3 climbing-image elastic bands, from bent starts. No saddle's vibrations were calculated. The search lets the guest push out a host atom that stays near, but adds no other defect to the ideal crystal. This is diffusion through the perfect lattice, while in a real film grain boundaries are often much faster.", "definitions": "The migration barrier is the highest saddle of the lowest path found on which the guest can travel without end, over the defect's lowest form. The highest saddle over the guest's own element is the solution energy plus the barrier. The guest comes from orthorhombic (α) Ga. The host's formation energy takes its carbon from diamond. A relaxation volume is by how much the defect would swell the crystal at a fixed shape (which the bulk modulus also assumes), and directions are on the conventional cell's three axes.", "known_errors": "Interstitials' barriers in compounds haven't been checked against measurements. In tests, a final mesh 1.6 times as dense moved 9 barriers by 0.01 eV on average (0.4% of their size, and 0.03 eV at most), and 21 vacancies' formation energies by 0.03 eV on average (1.4% of their size, and 0.13 eV at most). Cells of twice the size moved 14 barriers by 0.09 eV on average (3.0% of their size, and 0.39 eV at most), and 12 vacancies' formation energies by 0.07 eV on average (2.3% of their size, and 0.29 eV at most). VASP in our DFT code's place moved 7 barriers by 0.01 eV on average (0.3% of their size, and 0.02 eV at most), and 4 vacancies' formation energies by 0.01 eV on average (0.3% of their size, and 0.02 eV at most). The search can miss a lower path or form. Of 53 routes that a test searched again, twice as hard and with other potentials, 4 ended with a saddle or a resting form over 0.1 eV lower, and 2 with one that much higher, by up to 23% of the barrier. ", "host": {"name": "hexagonal MoC", "structure": "WC type", "space_group": "P-6m2 (187)", "r²SCAN lattice constants, Å": [2.912, 2.912, 2.817], "r²SCAN bulk modulus, GPa": 365, "supercell": "128 sites, at least 11.27 Å from their images", "formation energy, eV per atom": {"r²SCAN": -0.21, "PBEsol": -0.23, "RPBE": -0.18, "optB86b-vdW": -0.23}, "r²SCAN mean Bader charges, e": {"Mo": 1.34, "C": -1.34}, "r²SCAN chemical potentials, in eV from the pure elements'": {"Mo-rich": {"Mo": 0.0, "C": -0.43}, "C-rich": {"Mo": -0.43, "C": 0.0}}}, "values": {"migration barrier, eV": {"r²SCAN": 1.5, "PBEsol": 1.21, "RPBE": 1.19, "optB86b-vdW": 1.27}, "solution energy, eV": {"r²SCAN": 6.99, "PBEsol": 7.04, "RPBE": 7.15, "optB86b-vdW": 7.08}, "highest saddle over the guest's own element, eV": {"r²SCAN": 8.49, "PBEsol": 8.25, "RPBE": 8.34, "optB86b-vdW": 8.35}, "directions": "That barrier is for travel within the (0 0 1) plane or any equivalent.", "migration barrier in all three dimensions (an upper bound), eV": {"r²SCAN": 4.49, "PBEsol": 4.61, "RPBE": 4.21, "optB86b-vdW": 4.42}, "agreement": "r²SCAN, PBEsol, RPBE and optB86b-vdW put the migration barrier from 1.19 to 1.50 eV, a spread of 21% of r²SCAN's value."}, "rates": {"about": "Each is log₁₀ of a rate in s⁻¹, as ν exp(−E/kT) with that functional's energy. ν is 5.8 THz, the frequency in a sine-shaped well of the limiting hop's r²SCAN height, length and mass. That leaves out the entropy and the number of equivalent hops, which can add two or more decades, and an error of 0.1 eV is 0.75 decades at 400 °C.", "one interstitial's passages over the highest saddle": {"100 °C": {"r²SCAN": -7.4, "PBEsol": -3.6, "RPBE": -3.3, "optB86b-vdW": -4.4}, "400 °C": {"r²SCAN": 1.6, "PBEsol": 3.7, "RPBE": 3.9, "optB86b-vdW": 3.3}, "800 °C": {"r²SCAN": 5.7, "PBEsol": 7.1, "RPBE": 7.2, "optB86b-vdW": 6.8}}}, "the lowest form, in r²SCAN": {"form": "The guest lies off the sites, 1.68 Å from the nearest.", "guest's nearest atoms' distances, Å": {"C": [1.87, 1.87, 1.87], "Mo": [2.34, 2.34, 2.34, 2.34, 2.34, 2.34]}, "guest's Bader charge, e": 0.44, "guest's Bader volume, Å³": 8.2, "guest's moment, μB": 0.0, "relaxation volume, Å³": 16.2, "atoms around the guest (x y z from it, Å)": "C 1.62 0.93 0.00; C -1.62 0.93 0.00; C 0.00 -1.87 0.00; Mo 1.57 -0.91 -1.49; Mo 1.57 -0.90 1.49; Mo -1.57 -0.90 1.49; Mo -1.57 -0.90 -1.49; Mo 0.00 1.81 -1.49; Mo 0.00 1.81 1.49; C 1.48 0.85 2.83; C 1.48 0.85 -2.83; C -1.48 0.85 2.83; C -1.48 0.85 -2.83; C 0.00 -1.70 -2.83; C 0.00 -1.70 2.83; C 2.95 -1.70 0.00; C 0.00 3.40 0.00; C -2.95 -1.70 0.00"}, "the highest saddle, in r²SCAN": {"on a hop in which": "an atom of C moves 1.73 Å and the guest moves 1.61 Å", "guest's nearest atoms' distances, Å": {"C": [2.03, 2.03, 2.1], "Mo": [2.28, 2.28, 2.32, 2.32, 2.58, 2.58]}, "guest's Bader charge, e": 0.3, "guest's Bader volume, Å³": 9.5, "guest's moment, μB": 0.0, "relaxation volume, Å³": 16.6, "atoms around the guest (x y z from it, Å)": "C -1.91 0.68 0.00; C -0.35 -2.00 0.00; C 0.90 1.89 0.00; Mo 1.18 -1.22 1.52; Mo 1.18 -1.22 -1.52; Mo -0.48 1.64 1.57; Mo -0.48 1.64 -1.57; Mo -1.85 -1.07 1.44; Mo -1.85 -1.07 -1.44; C 1.10 0.63 2.83; C 1.10 0.63 -2.83; C -0.32 3.18 0.00; C 2.57 -1.93 0.00; Mo 2.54 1.51 -1.41; Mo 2.54 1.51 1.41; C -0.37 -1.93 2.84; C -0.37 -1.93 -2.84; C -1.86 0.62 2.86; C -1.86 0.62 -2.86"}, "path": {"about": "Energies here are r²SCAN's with the quicker settings, over form A, which is the lowest with the final ones. These hops can be repeated without end, and each round advances the guest by 2.91 Å along [1 0 0] on average.", "forms": {"A": {"energy, eV": 0.0, "form": "The guest lies off the sites, 1.68 Å from the nearest."}, "B": {"energy, eV": 0.33, "form": "The guest is on a site of C, 0.16 Å from its centre. An atom of C (2.0 Å from the guest) lies off the sites, 1.58 Å from an atom of C."}}, "hops": [{"from": "A", "to": "B", "in which": "an atom of C moves 1.73 Å and the guest moves 1.61 Å", "top, eV": 1.5}, {"from": "B", "to": "A", "in which": "an atom of C moves 1.73 Å and the guest moves 1.61 Å", "top, eV": 1.5}]}, "run_times": ["r²SCAN relaxation of the perfect supercell, in our DFT code (128 atoms): 54 s on 16 vCPUs (AMD EPYC).", "r²SCAN single points at the full cutoff, on the fine mesh with a search for lower electronic states, and on the coarse mesh, in our DFT code (128 atoms): 450 s on 16 vCPUs (AMD EPYC).", "single points in PBEsol, RPBE, optB86b-vdW, in our DFT code (128 atoms): 96 s on 8 vCPUs (AMD EPYC).", "relaxations of a reference crystal or molecule in each functional, in our DFT code, 8 runs (1 to 8 atoms): 5 to 183 s each on 8 vCPUs (AMD EPYC).", "a search for forms and paths with the learned potential PET-OMat-S 1.0, which only proposes structures (129 atoms): 3,101 s on 8 vCPUs (AMD EPYC).", "a stretch of the search for the lowest path, which is many r²SCAN relaxations and elastic bands, in our DFT code (129 atoms): 122 s on one H100.", "r²SCAN single points at the full cutoff, on the fine mesh with a search for lower electronic states, and on the coarse mesh, in our DFT code, 3 runs (129 atoms): 30 to 34 s each on one H100.", "single points in PBEsol, RPBE, optB86b-vdW, in our DFT code (129 atoms): 21 s on one H100."]}